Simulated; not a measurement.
{"formula": "Mn5ON4", "space_group": "Immm", "property": "magnetic ground state among collinear orders", "method": {"name": "r²SCAN", "program": "dft", "known_error": "On metals of V to Ni other than oxides and halides in our tests, it told rightly whether a magnet has a net moment or is an antiferromagnet in 82 of 96, made strong magnets' net moments 14% too large on average, and gave moments to 13 of 22 that have no magnetic order. Its competing phases and elements may have used one too. Put on one zero, their energies agreed within 0.13 meV per atom in nine of ten, but about one magnetic run in fifty ended in another state."}, "notes": ["The moments are spins alone, and a site's is that within a sphere whose radius is about 0.4 of its atom's shortest bond.", "A label such as Mn1 counts that element's sites, in the structure's order.", "r²SCAN can give a metal moments that are too large, or that the real one lacks, and can choose the wrong order.", "r²SCAN's large moments on Mn made several metals' volumes over 5% too large in our tests."], "caution": "Some of these results are doubtful; see the notes after them.", "structure": {"cell": {"a": 2.98, "b": 4.256, "c": 14.968}, "sites": [["Mn", "2a", 0, 0, 0], ["Mn", "4i", 0, 0, 0.199], ["Mn", "4i", 0, 0, 0.3925], ["O", "2d", 0.5, 0, 0.5], ["N", "4j", 0.5, 0, 0.1016], ["N", "4j", 0.5, 0, 0.2968]], "relaxed_in": "r²SCAN", "starting_structure": "a guess, made by putting other elements into another crystal's structure, and relaxing or resizing it with learned potentials"}, "values": {"magnetic_order": "antiferromagnetic", "kind_of_order_is_decided_in_this_method": true, "net_moment_μB_per_formula_unit": 0.0, "site_moments_μB": {"Mn1": [3.68, -3.68], "Mn2": [3.29, -3.29], "Mn3": [3.54, -3.54], "O": [0.11, -0.11]}, "list_of_orders": [{"order": "the ground state's order (spins opposed in all of the Mn2–Mn3 pairs at 2.93 Å, half at 2.96 Å, all of the Mn1–Mn2 pairs at 3.01 Å, none of the Mn2–Mn3 pairs at 4.19 Å, none of the Mn1–Mn1 pairs at 4.23 Å and none of the Mn2–Mn2 pairs at 4.23 Å)", "energy_meV_per_magnetic_atom": -114}, {"order": "spins opposed in none of the Mn2–Mn3 pairs at 2.93 Å, all at 2.96 Å, none of the Mn1–Mn2 pairs at 3.01 Å, none of the Mn2–Mn3 pairs at 4.19 Å, none of the Mn1–Mn1 pairs at 4.23 Å and none of the Mn2–Mn2 pairs at 4.23 Å", "energy_meV_per_magnetic_atom": -104}, {"order": "spins opposed in none of the Mn2–Mn3 pairs at 2.93 Å, all at 2.96 Å, half of the Mn1–Mn2 pairs at 3.01 Å, none of the Mn2–Mn3 pairs at 4.19 Å, none of the Mn1–Mn1 pairs at 4.23 Å and none of the Mn2–Mn2 pairs at 4.23 Å", "energy_meV_per_magnetic_atom": -65}, {"order": "parallel spins", "energy_meV_per_magnetic_atom": 0}, {"order": "spins opposed in none of the Mn2–Mn3 pairs at 2.93 Å, half at 2.96 Å, none of the Mn1–Mn2 pairs at 3.01 Å, all of the Mn2–Mn3 pairs at 4.19 Å, all of the Mn1–Mn1 pairs at 4.23 Å and all of the Mn2–Mn2 pairs at 4.23 Å", "energy_meV_per_magnetic_atom": 217}]}, "ground_state": {"method": "r²SCAN", "program": "dft", "energy_above_hull_meV_per_atom": 25}, "notes_on_the_results": {"notes": ["By their coarse meshes of k-points, the list's energies can be several meV off.", "Spins are opposed in all of the Mn2–Mn3 pairs at 2.90 Å and in half at 2.94 Å. The pairs that O or N bridges at over 140° are Mn–N–Mn at 4.16 to 4.26 Å (175 to 179°), all parallel; and Mn–O–Mn at 4.26 Å (180°) and 4.39 Å (180°), all parallel.", "This is the lowest state found from 26 collinear starts. The list's distances and energies, per Mn, are from rougher runs with fewer k-points, on the structure relaxed from parallel spins. With the two compared states relaxed and with the full k-points, this state lies 120 meV per Mn below parallel spins. The list leaves out further states, from −30 up.", "In its magnetic order, a distortion strains the crystal by up to 0.6% and shifts atoms by up to 0.02 Å, which is averaged out in the structure that is given. Before that averaging, Mn3 has 4 N (1 at 2.04, 1 at 2.09 and 2 at 2.13 Å); Mn2 has 6 N at 2.06 to 2.13 Å."]}}